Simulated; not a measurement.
{"property": "segregation of a dopant, solute or vacancy to a planar fault", "host": "ZnO", "host_structure": "wurtzite", "fault": "inversion domain boundary of the type IDB* on (1 0 -1 0)", "guest": "a vacancy of O, neutral", "series": ["Guests on sites of O at the inversion domain boundary of the type IDB* on (1 0 -1 0) in wurtzite ZnO"], "definition": "A segregation energy is that of the cell with the guest at a site, less that with it at the reference, 7.5 Å from the fault's middle. A negative one means that the fault binds the guest. The two elements change places across the boundary, and one side is shifted by c/2, so that as built no like atoms bond. The record is for this charge alone, which needn't be the stable one.", "method": "r²SCAN, with plane waves and PAW, in a fixed periodic cell of 288 sites, in which the faults lie 17 Å apart and the guest 9.7 Å from its images. The learned potential PET-MAD, which knows no charge, relaxed 18 starts, with the guest or its neighbours pushed off each site. r²SCAN relaxed every atom, from each ideal site, shaken and without symmetry. The plane waves faded out smoothly about a cutoff of 540 eV, with Gaussian smearing of 0.01 eV, and energies are taken to zero width. The k-mesh was 2×2×1, shifted off Γ. The DFT code's search for lower electronic states ran on each final structure, and included magnetic ones. HSE06 and PBEsol repeated the main sites as single points on r²SCAN's structures, at 510 and 510 eV. The structures were scaled by 0.999 for PBEsol, which brings the pure host to that functional's own volume. There is no spin–orbit coupling, and no vibration or temperature. Neighbours are listed out to 2.40 Å, or to 1.22 times the nearest one's distance if that is more.", "known_errors": "No segregation energy has been checked against a measurement. Wider or longer cells moved ten guests' energies by 0.003 eV (3%) on average, and at most by 0.019. A search with about three times the starts, and harder shakes, changed one of 32 cases drawn at random by over 0.01 eV: an interstitial H, by 0.08. None of those guests had a lone pair.", "segregation_energy_on_the_site_nearest_the_fault's_middle_eV": {"r2SCAN": -0.061, "HSE06": -0.069, "PBEsol": -0.058}, "agreement": "The methods agree on the sign. They span 0.011, or 18% of their mean size.", "lowest_site_near_the_fault": {"height_ang": -1.9, "segregation_energy_eV": {"r2SCAN": -0.091, "HSE06": -0.075, "PBEsol": -0.085}}, "sites": [{"height_ang": -0.98, "segregation_energy_eV": {"r2SCAN": -0.061, "HSE06": -0.069, "PBEsol": -0.058}, "r2SCAN": {"without_the_guest": {"neighbours_ang": "2 Zn at 1.952, 1 Zn at 1.969, 1 Zn at 2.029", "bader_charge_e": -1.3}, "neighbours_ang": "2 Zn at 1.695, 1 Zn at 1.731, 1 Zn at 1.846", "gap_on_a_mesh_that_misses_the_band_edges_eV": 1.85}}, {"height_ang": -1.9, "segregation_energy_eV": {"r2SCAN": -0.091, "HSE06": -0.075, "PBEsol": -0.085}, "r2SCAN": {"without_the_guest": {"neighbours_ang": "2 Zn at 1.951, 1 Zn at 1.976, 1 Zn at 1.981", "bader_charge_e": -1.29}, "neighbours_ang": "1 Zn at 1.702, 2 Zn at 1.720, 1 Zn at 1.747", "gap_on_a_mesh_that_misses_the_band_edges_eV": 1.99}}, {"height_ang": -3.77, "segregation_energy_eV": {"r2SCAN": -0.007}, "r2SCAN": {"without_the_guest": {"neighbours_ang": "2 Zn at 1.969, 2 Zn at 1.977", "bader_charge_e": -1.29}, "neighbours_ang": "1 Zn at 1.723, 1 Zn at 1.732, 2 Zn at 1.748", "gap_on_a_mesh_that_misses_the_band_edges_eV": 1.96}}, {"height_ang": -4.7, "segregation_energy_eV": {"r2SCAN": -0.006}, "r2SCAN": {"without_the_guest": {"neighbours_ang": "3 Zn at 1.970, 1 Zn at 1.979", "bader_charge_e": -1.29}, "neighbours_ang": "1 Zn at 1.723, 1 Zn at 1.735, 2 Zn at 1.745", "gap_on_a_mesh_that_misses_the_band_edges_eV": 1.97}}, {"height_ang": -6.57, "segregation_energy_eV": {"r2SCAN": 0.001}, "r2SCAN": {"without_the_guest": {"neighbours_ang": "3 Zn at 1.971, 1 Zn at 1.978", "bader_charge_e": -1.29}, "neighbours_ang": "1 Zn at 1.721, 1 Zn at 1.739, 2 Zn at 1.748", "gap_on_a_mesh_that_misses_the_band_edges_eV": 1.96}}, {"height_ang": -7.5, "role": "the reference", "stands_at_eV": 0.0, "r2SCAN": {"without_the_guest": {"neighbours_ang": "3 Zn at 1.970, 1 Zn at 1.979", "bader_charge_e": -1.29}, "neighbours_ang": "1 Zn at 1.721, 1 Zn at 1.735, 2 Zn at 1.749", "gap_on_a_mesh_that_misses_the_band_edges_eV": 1.96}}], "relaxation_volume_at_the_reference_from_the_cell's_pressure_r2SCAN_ang3": -10.1, "clean_fault_r2SCAN": {"energy_mJ_per_m2": 167, "expansion_along_the_normal_ang": 0.059, "volume_for_each_site_ang3": 11.85}, "perfect_crystal_r2SCAN": {"space_group": "P6_3mc (186)", "unstrained_cell_to_which_the_indices_refer": {"a_ang": 3.236, "b_ang": 3.236, "c_ang": 5.212, "alpha": 90.0, "beta": 90.0, "gamma": 120.0}, "bulk_modulus_at_fixed_shape_and_sites_GPa": 150, "unstrained_gap_eV": 1.26}, "structures_r2SCAN": {"about": "The atoms are those nearest the guest, in Å from it, with z along the fault's normal.", "cell_ang": [[9.707, 0.0, 0.0], [0.0, 10.423, 0.0], [0.0, 0.0, 33.743]], "at_a_height_of_-0.98_ang": ["Zn -1.412 -0.518 -0.781", "Zn 1.413 -0.518 -0.781", "Zn 0.001 -0.018 1.731", "Zn 0.000 1.844 -0.078", "O 0.001 2.011 1.886", "O -1.591 -2.508 -0.895", "O 1.592 -2.508 -0.895", "O -1.592 0.021 -2.707", "O 1.593 0.021 -2.707", "O -3.178 -0.014 -0.024", "O 3.180 -0.014 -0.024", "O -1.592 2.609 -0.913", "O 1.593 2.609 -0.913", "Zn 0.001 -3.201 -0.004", "O -1.568 -0.556 2.800", "O 1.569 -0.556 2.800"], "at_the_reference": ["Zn 0.000 -0.549 -1.631", "Zn 0.000 1.735 0.001", "Zn 1.445 -0.553 0.815", "Zn -1.446 -0.553 0.815", "O 0.000 -2.537 -1.834", "O 1.597 -2.540 0.913", "O -1.597 -2.540 0.913", "O 1.574 2.560 0.901", "O -1.574 2.560 0.901", "O 0.000 2.565 -1.809", "O 1.574 -0.006 -2.731", "O -1.575 -0.006 -2.731", "O 1.594 -0.005 2.724", "O -1.594 -0.005 2.724", "O 3.193 -0.007 0.018", "O -3.193 -0.007 0.018", "Zn 0.000 -3.252 0.002"]}, "run_times": ["r²SCAN relaxation of the perfect crystal, in the DFT code (4 atoms): 13 s on 8 vCPUs (AMD EPYC).", "a search of a boundary's structures on the learned potential PET-MAD (48 atoms): 48 s on 16 vCPUs (Intel Xeon).", "r²SCAN relaxation of a fault, with single points of it and of the perfect crystal, in the DFT code (48 atoms): 242 s on 16 vCPUs (AMD EPYC).", "a search of a guest's sites and forms on the learned potential PET-MAD (288 atoms): 146 s on 16 vCPUs (Intel Xeon).", "r²SCAN runs of the wide cell without a guest, in the DFT code, 2 runs (288 atoms): 41 to 182 s each on 16 vCPUs (AMD EPYC, Intel Xeon).", "r²SCAN relaxation and single point of a guest at one site, in the DFT code, 6 runs (287 atoms): 669 to 2,106 s each on 16 vCPUs (AMD EPYC, Intel Xeon, Intel Xeon 6975P-C).", "HSE06 single points on r²SCAN's structures, in the DFT code (287 atoms): 109 s on one H100.", "PBEsol search for the perfect crystal's volume, in the DFT code (4 atoms): 4 s on 8 vCPUs (AMD EPYC).", "PBEsol single points on r²SCAN's structures, in the DFT code, 3 runs (287 atoms): 184 to 854 s each on 16 vCPUs (AMD EPYC, Intel Xeon)."]}